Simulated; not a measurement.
{"formula": "CmSF", "space_group": "P4/nmm", "property": "magnetic ground state among collinear orders", "method": {"name": "r²SCAN", "program": "dft", "known_error": "On compounds of Ce, Yb and the actinides in our tests, it told rightly whether a magnet has a net moment or is an antiferromagnet in 29 of 41, and gave moments to 30 of 43 that have no magnetic order."}, "notes": ["The moments are spins alone, and a site's is that within a sphere whose radius is about 0.4 of its atom's shortest bond.", "The values with spin–orbit coupling rest on a further run, with no atom moved and the spins started along c. All the others leave it out.", "Nearly all the compounds of Cm from which the hull is built are copies of like elements' compounds, so a missing competing phase is likelier than usual.", "The gap in r²SCAN is typically 20 to 30% too narrow, by our tests."], "caution": "Some of these results are doubtful; see the notes after them.", "values": {"magnetic_order": "antiferromagnetic", "kind_of_order_is_decided_in_this_method": true, "net_moment_μB_per_formula_unit": 0.0, "site_moments_μB": {"Cm": [6.57, -6.57]}, "with_spin_orbit": {"sizes_of_spin_moments_μB": {"Cm": 6.4}}, "without_it_on_the_same_k_points": {"sizes_of_spin_moments_μB": {"Cm": 6.57}}, "list_of_orders": [{"order": "the ground state's order (spins opposed in all of the Cm–Cm pairs at 3.90 Å, half at 4.63 Å, none at 5.52 Å, none at 6.93 Å and half at 6.95 Å)", "energy_meV_per_magnetic_atom": -3.2}, {"order": "spins opposed in all of the Cm–Cm pairs at 3.90 Å, half at 4.63 Å, none at 5.52 Å, all at 6.93 Å and half at 6.95 Å", "energy_meV_per_magnetic_atom": -3.0}, {"order": "spins opposed in half of the Cm–Cm pairs at 3.90 Å, half at 4.63 Å, all at 5.52 Å, none at 6.93 Å and half at 6.95 Å", "energy_meV_per_magnetic_atom": -2.5}, {"order": "spins opposed in half of the Cm–Cm pairs at 3.90 Å, half at 4.63 Å, all at 5.52 Å, all at 6.93 Å and half at 6.95 Å", "energy_meV_per_magnetic_atom": -2.4}, {"order": "parallel spins", "energy_meV_per_magnetic_atom": 0}]}, "structure": {"origin_choice": 2, "cell": {"a": 3.9, "c": 6.93}, "sites": [["Cm", "2c", 0.25, 0.25, 0.232], ["S", "2c", 0.25, 0.25, 0.6475], ["F", "2a", 0.75, 0.25, 0]], "relaxed_in": "r²SCAN", "starting_structure": "a guess, made by putting other elements into another crystal's structure, with its cell estimated from like compounds, by learned potentials and a fit to DFT's volumes"}, "ground_state": {"method": "r²SCAN", "program": "dft", "energy_above_hull_meV_per_atom": 0}, "notes_on_the_results": {"notes": ["By their coarse meshes of k-points, the list's energies can be several meV off.", "Spins are opposed in all of the Cm–Cm pairs at 3.90 Å and in half at 4.24 Å. The spins form alternating (110) layers, 2.8 Å apart. The pairs that S bridges at over 140° are Cm–S–Cm at 5.52 Å (146°), all parallel.", "This is the lowest state found from nine collinear starts. The list's distances and energies, per Cm, are from rougher runs with fewer k-points, on the structure relaxed from parallel spins. With the full k-points, and relaxed only where that promised a gain, this state lies 3.0 meV per Cm below parallel spins. Relaxing this order promised next to no gain, so its structure is the one to which the parallel start relaxed. The list leaves out further states, from −1.5 up."]}}